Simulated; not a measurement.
{"formula": "PSe2", "space_group": "C2/m", "property": "phonon spectrum", "method": {"name": "harmonic phonons by finite displacements in r²SCAN+rVV10", "program": "Our DFT code for the forces and phonopy 4.13 for the interpolation, with our own scripts for the force constants and sums", "known_error": "In our tests of r²SCAN, 11 of 136 crystals with a measured structure had an imaginary mode, and in 7 crystals whose lowest mode was at 20i to 73i cm⁻¹, VASP's lay within 9 cm⁻¹ of it."}, "notes": ["The force constants are from frozen waves at 6 distinct wavevectors, on a superlattice that is at least 7 Å across.", "The LO–TO splitting is from Born charges and ε∞ found by perturbation theory in our DFT code with r²SCAN.", "The zone's boundary is listed only where a wave doubles the cell.", "The dispersion's lines are in the reciprocal axes of the conventional cell, and run from Γ up to the wave that doubles the primitive cell. A point with * is interpolated, which is least sure for the lowest branches, and can make a real mode imaginary. At ζ = 0 the longitudinal modes have their shift for that direction. On a superlattice under 10 Å across, a low mode with * can be off by half or more, as one was in our test of HfVGe.", "A negative frequency is an imaginary one.", "Wavevectors q are in the reciprocal axes of the conventional cell."], "caution": "Some of these results are doubtful; see the notes after them.", "structure": {"cell": {"a": 15.196, "b": 3.729, "c": 11.907, "beta": 123.01}, "sites": [["P", "4i", 0.1346, 0, 0.4491], ["P", "4i", 0.178, 0, 0.0494], ["Se", "4i", 0.1757, 0, 0.8572], ["Se", "4i", 0.2959, 0, 0.6433], ["Se", "4i", 0.4072, 0, 0.4336], ["Se", "4i", 0.467, 0, 0.0702]], "relaxed_in": "r²SCAN+rVV10", "starting_structure": "a guess, made by putting other elements into another crystal's structure, and relaxing or resizing it with learned potentials"}, "values": {"has_imaginary_modes": true, "most_imaginary_frequency_cm-1": -164, "most_imaginary_at": "Γ", "highest_frequency_cm-1": 410, "optical_frequencies_at_gamma_cm-1": [-164, -152, -104, -94, 24, 28, 57, 75, 85, 87, 95, 108, 116, 119, 121, 142, 148, 152, 153, 156, 156, 170, 177, 226, 235, 241, 249, 274, 292, 363, 371, 396, 404], "frequencies_at_zone_boundary_cm-1": {"q = (0, 0, 1/2)": [-160, -156, -99, -98, 16, 18, 19, 21, 34, 38, 85, 86, 87, 88, 112, 115, 117, 121, 141, 148, 153, 154, 156, 157, 172, 175, 234, 239, 245, 247, 281, 284, 363, 370, 397, 404], "q = (1, 0, 1/2)": [-141, -137, -82, -72, 27, 38, 43, 50, 62, 76, 86, 89, 91, 91, 113, 115, 127, 130, 142, 144, 148, 152, 159, 160, 161, 165, 239, 240, 250, 253, 295, 298, 361, 368, 403, 410], "q = (1, 0, 0)": [-141, -134, -83, -73, 27, 33, 42, 50, 62, 75, 85, 89, 91, 93, 111, 115, 127, 130, 142, 144, 150, 154, 157, 158, 162, 165, 241, 242, 249, 257, 292, 295, 361, 368, 403, 410], "q = (1/2, 1/2, 0)": [-132, -118, -79, -73, 79, 80, 82, 86, 89, 93, 105, 109, 110, 113, 120, 124, 132, 132, 135, 140, 144, 144, 147, 150, 157, 162, 214, 216, 224, 232, 271, 281, 376, 380, 383, 387], "q = (1/2, 1/2, 1/2)": [-129, -123, -75, -72, 80, 81, 82, 86, 91, 94, 105, 105, 113, 113, 122, 123, 129, 133, 137, 137, 143, 144, 150, 150, 159, 161, 209, 215, 228, 233, 275, 279, 376, 380, 383, 387]}, "dispersion_cm-1": {"(ζ, 0, 0)": {"ζ = 0": [-164, -152, -104, -94, 0, 0, 0, 24, 28, 57, 75, 85, 87, 95, 109, 116, 119, 121, 142, 148, 152, 153, 156, 156, 170, 177, 227, 241, 249, 274, 280, 292, 363, 371, 397, 404], "ζ = 1/2*": [-152, -147, -88, -77, 9, 30, 31, 44, 51, 51, 77, 83, 87, 92, 118, 119, 120, 124, 143, 148, 149, 152, 154, 156, 169, 173, 241, 242, 246, 261, 289, 292, 362, 369, 400, 407], "ζ = 1": [-141, -134, -83, -73, 27, 33, 42, 50, 62, 75, 85, 89, 91, 93, 111, 115, 127, 130, 142, 144, 150, 154, 157, 158, 162, 165, 241, 242, 249, 257, 292, 295, 361, 368, 403, 410]}, "(0, ζ, 0)": {"ζ = 0": [-153, -104, -94, 0, 0, 0, 24, 27, 57, 75, 85, 87, 95, 108, 116, 119, 120, 142, 148, 152, 153, 156, 156, 170, 177, 225, 226, 235, 241, 249, 274, 292, 363, 371, 396, 404], "ζ = 1/2*": [-128, -118, -83, -78, 78, 80, 86, 90, 91, 95, 100, 105, 107, 114, 122, 126, 129, 134, 135, 136, 140, 144, 149, 156, 158, 161, 214, 217, 223, 232, 271, 282, 377, 379, 384, 386], "ζ = 1": [-141, -134, -83, -73, 27, 33, 42, 50, 62, 75, 85, 89, 91, 93, 111, 115, 127, 130, 142, 144, 150, 154, 157, 158, 162, 165, 241, 242, 249, 257, 292, 295, 361, 368, 403, 410]}, "(0, 0, ζ)": {"ζ = 0": [-164, -152, -104, -94, 0, 0, 0, 25, 28, 57, 75, 85, 87, 95, 108, 116, 119, 121, 142, 148, 152, 153, 156, 156, 170, 177, 234, 239, 241, 249, 274, 292, 363, 371, 396, 404], "ζ = 1/4*": [-163, -154, -102, -95, 9, 11, 19, 23, 26, 50, 80, 85, 87, 93, 110, 116, 118, 121, 142, 148, 153, 153, 156, 156, 171, 176, 234, 239, 242, 248, 276, 289, 363, 370, 397, 404], "ζ = 1/2": [-160, -156, -99, -98, 16, 18, 19, 21, 34, 38, 85, 86, 87, 88, 112, 115, 117, 121, 141, 148, 153, 154, 156, 157, 172, 175, 234, 239, 245, 247, 281, 284, 363, 370, 397, 404]}}, "density_of_states": {"bin_width_cm-1": 25, "percent_of_modes": [1, 4, 4, 12, 15, 14, 12, 2, 4, 6, 4, 2, 0, 0, 4, 6, 1], "percent_imaginary": 8.3}, "mean_frequency_cm-1": null, "zero_point_energy_meV_per_atom": null, "vibrational_entropy_J_per_K_mol_atoms": null, "isochoric_heat_capacity_J_per_K_mol_atoms": null}, "ground_state": {"method": "r²SCAN+rVV10", "program": "our DFT code", "energy_above_hull_meV_per_atom": 117, "magnetic_order": "none"}, "notes_on_the_results": {"notes": ["There are imaginary modes at 6 of the 6 wavevectors that were calculated. The lowest calculated mode is 164i cm⁻¹ at Γ. It has 83% of its kinetic energy on P and 17% on Se, and moves the atoms mostly along b. P moves furthest. So the crystal would distort at 0 K, unless zero-point motion prevents it. Heat can make such a structure stable, which harmonic phonons can't show.", "The optical frequencies at Γ are without the shift of the longitudinal modes, which takes none above the highest.", "The sums over the modes don't count as values, since they need every mode to be real. With every imaginary mode, which is 8.3% of all, taken as a real one of the same size, the sums over the zone give a mean frequency of 163 cm⁻¹, a zero-point energy of 30.3 meV per atom, and at 298 K an entropy of 36.5 and a heat capacity of 23.4 J/(K·mol of atoms). The lowest gap in the spectrum runs from 298 to 361 cm⁻¹.", "The remaining notes are on the crystal's structure and ground state.", "At its size, the gap in r²SCAN+rVV10 is typically 20 to 40% too narrow, by our tests, and can be under half the real one."]}, "run_times": {"this_property": ["Our DFT code, r²SCAN+rVV10 single point, 97 runs: from 11 s (12 atoms, 224 k-points) to 2.5 min (24 atoms, 112 k-points) on 16 vCPUs, summing to 66 min.", "Our DFT code, r²SCAN DFPT permittivity and Born charges with their ground state (12 atoms, 144 k-points, 225-point k-mesh for the density and further k-points of its own for the field's response): 2.4 min on 16 vCPUs (AMD EPYC).", "phonopy, phonon spectrum and thermal properties from given force constants (12 atoms): 4 s on 4 vCPUs (AMD EPYC).", "phonopy, phonon density of states from given force constants (12 atoms): 3 s on 4 vCPUs (AMD EPYC).", "phonopy, phonon dispersion from given force constants (12 atoms): 2 s on 4 vCPUs (AMD EPYC).", "Together these used 18 vCPU-hours."]}}